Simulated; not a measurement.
{"formula": "Sc(NH3)(NH2)F2", "space_group": "P2_1/c", "property": "orbital make-up of the electronic states", "method": {"name": "r²SCAN+rVV10, with Löwdin's projections of the states", "program": "our DFT code", "known_error": "In our tests on 61 crystals, our DFT code and VASP agreed within 0.05 eV on a centre and 1 point on a share nine times in ten, but another choice of orbitals often changes a share by 10 to 60% of itself, and typically moves a centre by 0.1 eV, or by 0.3 for an early metal's d and 0.7 for a metal's p."}, "notes": ["Our DFT code projects the states on free atoms' orbitals, made orthogonal by Löwdin's method, and our own script averages over energy, so counts and shares are approximate.", "A shell's centre is the mean energy of the middle 80% of its filled states, over all its element's atoms, and its marks are the means around their 10% and 90% points. Its count includes its share of the bonds, so a formally empty shell has one too.", "What a shell has below the lowest energy that is counted, as in the 2s bands of N, O and F, is left out, so its count can be short.", "Energies are from the valence-band top, and states are counted down to −12 eV. A shell may have gaps between its marks, so its centre is a mean and needn't be a level. Weight in a distant band can pull a mark far out, and the centre too.", "The shares of the highest filled and the lowest empty state are means over any states that are degenerate with them. Those within 0.3 eV can differ, since a flatter band nearby can outweigh that state.", "The rest of the states lies in shells that aren't named, such as most elements' outer s, or in no orbital, as between the atoms. Most metals' empty p shells aren't projected on, so their neighbours' counts and shares take in part of that weight.", "The d shell of Sc is wide enough to take in part of the neighbours' states, so its weight in the filled states can be too high.", "The remaining notes are on the crystal's structure and ground state.", "The gap in r²SCAN+rVV10 is typically 20 to 30% too narrow, by our tests."], "structure": {"cell": {"a": 7.653, "b": 5.346, "c": 11.066, "beta": 128.75}, "sites": [["Sc", "4e", 0.2247, 0.0487, 0.3737], ["N", "4e", 0.0112, 0.1478, 0.8449], ["N", "4e", 0.3385, 0.1881, 0.7701], ["H", "4e", 0.0712, 0.7117, 0.6158], ["H", "4e", 0.1083, 0.0043, 0.9191], ["H", "4e", 0.2245, 0.1467, 0.6554], ["H", "4e", 0.3882, 0.0207, 0.8271], ["H", "4e", 0.4768, 0.2417, 0.2881], ["F", "4e", 0.1804, 0.6519, 1.0006], ["F", "4e", 0.4781, 0.6915, 0.9216]], "relaxed_in": "r²SCAN+rVV10", "starting_structure": "a guess, made by putting other elements into another crystal's structure, and relaxing or resizing it with learned potentials"}, "values": {"filled_shells": {"Sc 3d": {"electrons_per_atom": 1.1, "centre_eV": -2.45, "lower_mark_eV": -4.6, "upper_mark_eV": -0.2}, "N 2p": {"electrons_per_atom": 4.4, "centre_eV": -3.04, "lower_mark_eV": -5.8, "upper_mark_eV": -0.2}, "H 1s": {"electrons_per_atom": 0.4, "centre_eV": -5.31, "lower_mark_eV": -5.9, "upper_mark_eV": -3.1}, "F 2p": {"electrons_per_atom": 5.6, "centre_eV": -2.94, "lower_mark_eV": -4.0, "upper_mark_eV": -1.8}}, "shares_within_0.3_eV_of_the_valence_band_top_percent": {"N 2p": 79, "Sc 3d": 11, "F 2p": 6, "the rest": 4}, "shares_within_0.3_eV_of_the_conduction_band_bottom_percent": {"Sc 3d": 91, "F 2p": 4, "H 1s": 3, "N 2p": 1, "the rest": 2}, "shares_of_the_highest_filled_state_percent": {"N 2p": 78, "F 2p": 10, "Sc 3d": 7, "the rest": 5}, "shares_of_the_lowest_empty_state_percent": {"Sc 3d": 83, "H 1s": 6, "F 2p": 4, "the rest": 7}}, "ground_state": {"method": "r²SCAN+rVV10", "program": "our DFT code", "energy_above_hull_meV_per_atom": 0, "magnetic_order": "none"}, "run_times": {"this_property": ["Our DFT code, r²SCAN+rVV10 single point with density of states (40 atoms, 60 k-points, 616-point k-mesh for the density of states): 61 s on 16 vCPUs (Intel Xeon)."]}}